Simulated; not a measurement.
{"series": "Sb clusters on monolayer h-BN", "what_changes": "the number of atoms", "about": "These values are gathered from the members' own records, and the series may have further members that aren't given here. A pair of members is compared in the methods that have both. The methods disagree on it if two put it in opposite orders, each by more than any stated margin, and it's otherwise too close to tell if one is within that margin. Signs are counted likewise. A percentage is null where the mean size is within the margin. Agreement between methods doesn't show that they're right.", "quantities": [{"quantity": "binding of the last atom, against a lone adatom, in eV", "methods_and_checks": ["Slab DFT in our DFT code, on the lowest flat and heaped clusters that a search with learned potentials and DFT found. Each semilocal method relaxed those, and any hybrid's or VASP's values are single points. A positive binding is a gain. One that breaks or much stretches a bond of the slab counts as reacted, and is used only where no other was found, or where most clusters react. A cluster is heaped if an atom sits on top of others, or stands over 1.2 Å above one and clearly further from the slab, so an upright one counts. Any other is called flat, and can be tilted, puckered or even three-dimensional. Either may be a saddle. This method missed our own marks against measurements. In r²SCAN+rVV10, dimers' binding on metals had a median error of 47% (0.09 eV; always guessing the measured median gives 34%), too strong in 6 of 14, with the right sign in 10 of 11 changes over 0.1 eV. Lone atoms' binding, nearly all on metals, had a median error of 26% (0.53 eV; always guessing the measured median gives 15%), too strong in 21 of 26, with the right sign in 48 of 62 changes over 0.1 eV. Whether the flat cluster of six is the lower gave the observed wetting in 50 of 59 pairs, and wrongly said 'wets' in 9 and 'does not wet' in 0, while guessing that metals alone are wetted gets 50. No nitride, silica or passivated face was among these. The search can miss a form's lowest cluster, and the slab, its mesh or a sheet's cell can be too small. A search of twice the effort from another seed, on 25 random pairs whose surface mostly stays intact, ended over 0.1 eV lower for 8 of 129 structures and as much higher for 1 (by at most 1.2 eV, or 11% of that one's binding against free atoms). It found 6 forms that the first hadn't, and missed 3. With a denser mesh (and a metal one layer thicker) or a wider sheet, the binding per atom of 12 clusters of four against free atoms moved by at most 0.09 eV (2%). Heaped less flat moved by at most 0.11 eV (10% of its mean size), but for one case whose new search missed the lowest heap, by 2.0 eV."], "members": [{"member": "2 atoms", "r²SCAN+rVV10": 2.82, "PBEsol": 3.5, "rev-vdW-DF2": 3.28, "HSE06+D3(BJ)": 2.76}, {"member": "3 atoms", "r²SCAN+rVV10": 2.36, "PBEsol": 2.63, "rev-vdW-DF2": 2.33}, {"member": "4 atoms", "r²SCAN+rVV10": 3.71, "PBEsol": 4.3, "rev-vdW-DF2": 3.83}, {"member": "5 atoms", "r²SCAN+rVV10": 1.45, "PBEsol": 1.77, "rev-vdW-DF2": 1.57}, {"member": "6 atoms", "r²SCAN+rVV10": 2.65, "PBEsol": 3.16, "rev-vdW-DF2": 2.83}], "agreement": {"margin": 0.05, "all methods": {"on_each_member's_sign": {"agree": 5, "disagree": 0}, "on_each_pair's_order": {"agree": 10, "disagree": 0}}, "PBEsol against r²SCAN+rVV10": {"on_each_member's_sign": {"agree": 5, "disagree": 0}, "on_each_pair's_order": {"agree": 10, "disagree": 0}, "mean_difference": 0.474, "mean_absolute_difference_as_percent_of_the_mean_size": 18.2, "mean_absolute_difference_in_changes_between_members_as_percent_of_their_mean_size": 21.9}, "rev-vdW-DF2 against r²SCAN+rVV10": {"on_each_member's_sign": {"agree": 5, "disagree": 0}, "on_each_pair's_order": {"agree": 10, "disagree": 0}, "mean_difference": 0.17, "mean_absolute_difference_as_percent_of_the_mean_size": 7.0, "mean_absolute_difference_in_changes_between_members_as_percent_of_their_mean_size": 20.9}}}, {"quantity": "heaped less flat, for the whole cluster (positive if flat is lower), in eV", "methods_and_checks": ["Slab DFT in our DFT code, on the lowest flat and heaped clusters that a search with learned potentials and DFT found. Each semilocal method relaxed those, and any hybrid's or VASP's values are single points. A positive binding is a gain. One that breaks or much stretches a bond of the slab counts as reacted, and is used only where no other was found, or where most clusters react. A cluster is heaped if an atom sits on top of others, or stands over 1.2 Å above one and clearly further from the slab, so an upright one counts. Any other is called flat, and can be tilted, puckered or even three-dimensional. Either may be a saddle. This method missed our own marks against measurements. In r²SCAN+rVV10, dimers' binding on metals had a median error of 47% (0.09 eV; always guessing the measured median gives 34%), too strong in 6 of 14, with the right sign in 10 of 11 changes over 0.1 eV. Lone atoms' binding, nearly all on metals, had a median error of 26% (0.53 eV; always guessing the measured median gives 15%), too strong in 21 of 26, with the right sign in 48 of 62 changes over 0.1 eV. Whether the flat cluster of six is the lower gave the observed wetting in 50 of 59 pairs, and wrongly said 'wets' in 9 and 'does not wet' in 0, while guessing that metals alone are wetted gets 50. No nitride, silica or passivated face was among these. The search can miss a form's lowest cluster, and the slab, its mesh or a sheet's cell can be too small. A search of twice the effort from another seed, on 25 random pairs whose surface mostly stays intact, ended over 0.1 eV lower for 8 of 129 structures and as much higher for 1 (by at most 1.2 eV, or 11% of that one's binding against free atoms). It found 6 forms that the first hadn't, and missed 3. With a denser mesh (and a metal one layer thicker) or a wider sheet, the binding per atom of 12 clusters of four against free atoms moved by at most 0.09 eV (2%). Heaped less flat moved by at most 0.11 eV (10% of its mean size), but for one case whose new search missed the lowest heap, by 2.0 eV."], "members": [{"member": "3 atoms", "r²SCAN+rVV10": 0.13, "PBEsol": 0.06, "rev-vdW-DF2": 0.13}, {"member": "4 atoms", "r²SCAN+rVV10": -1.68, "PBEsol": -1.98, "rev-vdW-DF2": -1.75, "HSE06+D3(BJ)": -1.68}, {"member": "5 atoms", "r²SCAN+rVV10": -2.13, "rev-vdW-DF2": -1.98}, {"member": "6 atoms", "r²SCAN+rVV10": -1.91, "PBEsol": -2.32, "rev-vdW-DF2": -1.94, "HSE06+D3(BJ)": -2.02}], "agreement": {"margin": 0.05, "all methods": {"on_each_member's_sign": {"agree": 4, "disagree": 0}, "on_each_pair's_order": {"agree": 5, "disagree": 0, "too_close_to_tell": 1}}, "rev-vdW-DF2 against r²SCAN+rVV10": {"on_each_member's_sign": {"agree": 4, "disagree": 0}, "on_each_pair's_order": {"agree": 5, "disagree": 0, "too_close_to_tell": 1}, "mean_difference": 0.0125, "mean_absolute_difference_as_percent_of_the_mean_size": 4.3, "mean_absolute_difference_in_changes_between_members_as_percent_of_their_mean_size": 9.8}, "PBEsol against r²SCAN+rVV10": {"on_each_member's_sign": {"agree": 3, "disagree": 0}, "on_each_pair's_order": {"agree": 3, "disagree": 0}, "mean_difference": -0.26, "mean_absolute_difference_as_percent_of_the_mean_size": 21.0, "mean_absolute_difference_in_changes_between_members_as_percent_of_their_mean_size": 16.7}, "HSE06+D3(BJ) against r²SCAN+rVV10": {"on_each_member's_sign": {"agree": 2, "disagree": 0}, "on_each_pair's_order": {"agree": 1, "disagree": 0}, "mean_difference": -0.055, "mean_absolute_difference_as_percent_of_the_mean_size": 3.1, "mean_absolute_difference_in_changes_between_members_as_percent_of_their_mean_size": 47.8}}}]}